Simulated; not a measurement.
{"material": "F-43m GaSb(100) on Pnma CuSbS₂(001)", "family": "junctions of semiconductors and insulators", "design": {"substrate": "CuSbS2", "film": "GaSb", "fit": 1}, "method": "One abrupt interface between two stoichiometric slabs in vacuum, at 0 K, with the film strained to the substrate. Indices are on the axes of each space group's standard setting. Each crystal was relaxed beforehand in r²SCAN+rVV10 in VASP. The learned potential PET-MAD ranked its faces and endings, and with D3 chose the arrangement, and but for magnetic metals and some other magnets set the film's thinning and inner displacements and each slab's far face, which DFT holds as they are. r²SCAN+rVV10 in our DFT code (PAW, 480 eV, dipole correction) relaxed up to 6 Å on each side of the interface, and the same atoms of each slab alone, for up to three pairs of endings. The values are those of the pair with the highest work of separation less the cost of its two cuts, which is the potential's less what the bare slabs gain in DFT. Band edges are those of the unstrained bulk crystals in HSE06, plus any spin–orbit shift from r²SCAN in VASP, lined up by the atoms' potentials in each slab's middle, and followed to the interface along any field there.", "check_against_measurements": {"summary": "The valence offsets were compared with published measurements on 103 pairs, whatever face was measured, and the conduction offsets on 40, many of them derived from measured gaps. They were 0.91 and 0.93 eV off (root mean square). Half of the valence offsets were within 0.38 eV, but 19 missed by over 1 eV, and the worst by 3.9 eV. Sorted afterwards, those with a face that is said to be made neutral by a partly filled plane, or with a warning of a field, did no better than predicting no change, and those with a gap of over 6 eV were about 1.2 eV off. The work and the dipole are unchecked. About a fifth of the library was added after this comparison: most of its magnets, ordered alloys and semimetals, every crystal of over 24 atoms, and those with Pr, Nd or a noble gas.", "properties": {"valence offset": {"bar": "missed, with a mean error in a change of 0.92 eV, against a bar of 0.35 and 1.76 for predicting no change", "least_change_taken_as_resolved": "0.95 eV"}, "conduction offset": {"bar": "missed, with a mean error in a change of 0.70 eV, against a bar of 0.35 and 1.42 for predicting no change", "least_change_taken_as_resolved": "0.95 eV"}}}, "known_limit": "Our DFT code often warns that a k-mesh, which is shifted off Γ, lacks the crystal's symmetry. For 107 bulk crystals with that warning, the HSE06 gaps were within 0.1 eV of VASP's. Its effect on the slabs is untested.", "warnings": ["Nothing tests how far the two crystals would react in time, or whether this interface could be grown. Other faces, endings or oxygen contents can give very different values."], "caution": "Some of these results are doubtful; see the notes after them.", "substrate": {"formula": "CuSbS2", "space_group": "Pnma", "lattice_lengths_A": [6.042, 3.769, 14.415], "face": "(001)", "cells_in_the_ending": 1, "outer_planes_before_relaxing": "Sb, S at 0.5 Å, CuS at 1.6 Å", "on_the_relaxed_bare_face": "each element's outermost atom lies at a depth of 0.0 Å for Sb, 0.4 Å for S and 1.5 Å for Cu", "hse06_gap_eV": 1.64, "r2scan_rvv10_gap_without_spin_orbit_coupling_eV": 1.0, "spin_orbit_coupling_included": true, "bare_ionisation_energy_eV": 5.1, "bare_electron_affinity_eV": 3.46}, "film": {"formula": "GaSb", "space_group": "F-43m", "lattice_lengths_A": [6.11, 6.11, 6.11], "face": "(100)", "cells_in_the_ending": 2, "outer_planes_before_relaxing": "Ga, Sb₂ at 1.5 Å", "on_the_relaxed_bare_face": "each element's outermost atom lies at a depth of 0.0 Å for Ga and 0.1 Å for Sb", "note": "The lattice lengths are the unstrained crystal's, and the bare levels the strained film's.", "hse06_gap_eV": 0.61, "r2scan_rvv10_gap_without_spin_orbit_coupling_eV": 0.49, "spin_orbit_coupling_included": true, "bare_ionisation_energy_eV": 4.37, "bare_electron_affinity_eV": 3.76}, "fit": "6 cells of GaSb(100) on 5 of CuSbS₂(001), with [010] along [100], in 113.9 Å² and 256 atoms; the film is strained by +2.8% and −1.1% in the plane and −0.7% along its normal", "values": {"valence_offset_eV": 1.08, "conduction_offset_eV": 0.05, "work_of_separation_J_per_m2": 0.55, "shortest_distance_across_A": 2.34, "interface_dipole_eV": 0.35, "alignment": "between types I and II, as the two conduction edges are nearly level"}, "standard_errors": {}, "definitions": {"valence_offset_eV": "The film's valence edge less the substrate's.", "conduction_offset_eV": "The film's conduction edge less the substrate's.", "work_of_separation_J_per_m2": "The energy to part the interface into two relaxed slabs, with the film still strained.", "shortest_distance_across_A": "The shortest distance between an atom of the substrate and one of the film.", "interface_dipole_eV": "How far joining raises the film's levels against the substrate's, from where a common vacuum level puts them."}, "search": ["the learned potential PET-MAD, with D3's dispersion, relaxed 32 placings of 4 pairs of endings, and has a work of separation of 0.59 J/m² for this one", "CuSbS₂ ends, before relaxing and in one cell of its face, in Sb, S at 0.5 Å, CuS at 1.6 Å", "GaSb(100) is made neutral by a partly filled outer plane, and ends, before relaxing and in 2 cells of its face, in Ga, Sb₂ at 1.5 Å"], "other_endings": ["in the same DFT with CuSbS₂ ending in CuS, S at 1.2 Å, Sb at 1.7 Å, which ranks 0.12 J/m² behind: valence offset +1.54 eV, conduction offset +0.52 eV, dipole +0.06 eV and work of separation 0.44 J/m², with a bare ionisation energy of 5.86 eV for CuSbS₂ and Ga–S nearest across (its joined cell's furthest atom, of S, moved 1.13 Å; less sure, for a rearranged bare slab)", "in the same DFT with GaSb ending in Sb, Ga₂ at 1.5 Å, which ranks 0.14 J/m² behind: valence offset +0.65 eV, conduction offset −0.38 eV, dipole +0.52 eV and work of separation 0.65 J/m², with a bare ionisation energy of 4.98 eV for GaSb and Sb–S nearest across (its joined cell's furthest atom, of Sb, moved 1.09 Å; less sure, for a field in a slab, next to no gap in the joined cell and states deep in a bare slab's gap)"], "bonding": "shortest distance across 2.34 Å (Ga–S, the film's atom first); contacts within 1.17 times their covalent radii and 0.7 Å of both atoms' shortest: Ga–S 2.6 per nm² at 2.34–2.41 Å, Sb–Sb 1.8 per nm² at 3.04–3.22 Å", "structure": {"cell_A": [[0.0, 6.042, 0.0], [-18.844, 0.0, 0.0], [0.0, 0.0, 64.8]], "symbols": "Sb S Cu S S Cu S Sb Sb S Cu S S Cu S Sb Sb S Cu S S Cu S Sb Sb S Cu S S Cu S Sb Sb S Cu S S Cu S Sb Sb S Cu S S Cu S Sb Sb S Cu S S Cu S Sb Sb S Cu S S Cu S Sb Sb S Cu S S Cu S Sb Sb S Cu S S Cu S Sb Sb S Cu S S Cu S Sb Sb S Cu S S Cu S Sb Sb S Cu S S Cu S Sb Sb S Cu S S Cu S Sb Sb S Cu S S Cu S Sb Sb S Cu S S Cu S Sb Sb S Cu S S Cu S Sb Sb S Cu S S Cu S Sb Sb S Cu S S Cu S Sb Sb S Cu S S Cu S Sb Ga Sb Sb Ga Ga Sb Sb Ga Ga Sb Sb Ga Ga Sb Sb Ga Ga Sb Sb Ga Ga Sb Sb Ga Ga Sb Sb Ga Ga Sb Sb Ga Ga Sb Sb Ga Ga Sb Sb Ga Ga Sb Sb Ga Ga Sb Sb Ga Ga Sb Sb Ga Ga Sb Sb Ga Ga Sb Sb Ga Ga Sb Sb Ga Ga Sb Sb Ga Ga Sb Sb Ga Ga Sb Sb Ga Ga Sb Sb Ga Ga Sb Sb Ga Ga Sb Sb Ga Ga Sb Sb Ga Ga Sb Sb Ga", "substrate_atoms": 160, "positions_from_the_learned_potential_A": [[-14.13, 4.49, 6.87], [-14.13, 0.78, 7.25], [-12.24, 1.5, 8.32], [-12.24, 3.76, 8.45], [-12.25, 0.77, 10.48], [-12.25, 4.53, 10.58], [-14.13, 3.77, 11.64], [-14.13, 1.37, 12.12], [-12.25, 4.67, 13.96], [-12.25, 2.27, 14.44], [-14.13, 1.52, 15.52], [-14.13, 5.28, 15.61], [-14.13, 2.26, 17.68], [-14.13, 4.54, 17.76], [-12.25, 5.29, 18.85], [-12.25, 1.65, 19.33], [-14.13, 4.39, 21.16], [-14.13, 0.75, 21.65], [-12.25, 1.51, 22.73], [-12.25, 3.78, 22.82], [-12.25, 0.76, 24.88], [-12.25, 4.53, 24.97], [-14.13, 3.77, 26.05], [-14.13, 1.37, 26.54], [-12.25, 4.67, 28.37], [-12.25, 2.27, 28.86], [-14.13, 1.51, 29.92], [-14.14, 5.27, 30.08], [-14.16, 2.26, 32.09], [-14.17, 4.52, 32.29], [-12.2, 5.31, 33.26], [-12.19, 1.75, 33.59], [-10.36, 4.49, 6.87], [-10.36, 0.78, 7.25], [-8.47, 1.5, 8.32], [-8.48, 3.76, 8.45], [-8.48, 0.77, 10.48], [-8.48, 4.53, 10.58], [-10.36, 3.77, 11.64], [-10.36, 1.37, 12.12], [-8.48, 4.67, 13.96], [-8.48, 2.27, 14.44], [-10.36, 1.52, 15.52], [-10.36, 5.28, 15.61], [-10.36, 2.26, 17.68], [-10.36, 4.54, 17.76], [-8.48, 5.29, 18.85], [-8.48, 1.65, 19.33], [-10.36, 4.39, 21.16], [-10.36, 0.75, 21.65], [-8.48, 1.51, 22.73], [-8.48, 3.78, 22.82], [-8.48, 0.76, 24.88], [-8.48, 4.53, 24.97], [-10.36, 3.77, 26.05], [-10.36, 1.37, 26.54], [-8.48, 4.67, 28.37], [-8.48, 2.27, 28.86], [-10.36, 1.51, 29.91], [-10.37, 5.28, 30.03], [-10.33, 2.3, 32.03], [-10.27, 4.56, 32.23], [-8.43, 5.28, 33.34], [-8.47, 1.62, 33.81], [-6.59, 4.49, 6.87], [-6.59, 0.78, 7.25], [-4.7, 1.5, 8.32], [-4.71, 3.76, 8.45], [-4.72, 0.77, 10.48], [-4.71, 4.53, 10.58], [-6.6, 3.77, 11.64], [-6.6, 1.37, 12.12], [-4.71, 4.67, 13.96], [-4.71, 2.27, 14.44], [-6.6, 1.52, 15.52], [-6.6, 5.28, 15.61], [-6.6, 2.26, 17.68], [-6.6, 4.54, 17.76], [-4.71, 5.29, 18.85], [-4.71, 1.65, 19.33], [-6.6, 4.39, 21.16], [-6.6, 0.75, 21.65], [-4.71, 1.51, 22.73], [-4.71, 3.78, 22.82], [-4.71, 0.76, 24.88], [-4.71, 4.53, 24.97], [-6.6, 3.77, 26.05], [-6.6, 1.37, 26.54], [-4.71, 4.67, 28.37], [-4.71, 2.27, 28.86], [-6.59, 1.51, 29.88], [-6.6, 5.28, 30.0], [-6.59, 2.31, 31.98], [-6.66, 4.54, 32.17], [-4.75, 5.34, 33.15], [-4.74, 1.79, 33.53], [-2.82, 4.49, 6.87], [-2.82, 0.78, 7.25], [-0.93, 1.5, 8.32], [-0.94, 3.76, 8.45], [-0.95, 0.77, 10.48], [-0.94, 4.53, 10.58], [-2.83, 3.77, 11.64], [-2.83, 1.37, 12.12], [-0.94, 4.67, 13.96], [-0.94, 2.27, 14.44], [-2.83, 1.52, 15.52], [-2.83, 5.28, 15.61], [-2.83, 2.26, 17.68], [-2.83, 4.54, 17.76], [-0.94, 5.29, 18.85], [-0.94, 1.65, 19.33], [-2.83, 4.39, 21.16], [-2.83, 0.75, 21.65], [-0.94, 1.51, 22.73], [-0.94, 3.78, 22.82], [-0.94, 0.76, 24.88], [-0.94, 4.53, 24.97], [-2.83, 3.77, 26.05], [-2.83, 1.37, 26.54], [-0.94, 4.67, 28.37], [-0.94, 2.27, 28.86], [-2.83, 1.5, 29.88], [-2.83, 5.27, 30.03], [-2.85, 2.28, 31.99], [-2.81, 4.53, 32.21], [-0.97, 5.19, 33.34], [-1.08, 1.52, 33.76], [-17.9, 4.49, 6.87], [-17.9, 0.78, 7.25], [-16.01, 1.5, 8.32], [-16.01, 3.76, 8.45], [-16.02, 0.77, 10.48], [-16.02, 4.53, 10.58], [-17.9, 3.77, 11.64], [-17.9, 1.37, 12.12], [-16.02, 4.67, 13.96], [-16.02, 2.27, 14.44], [-17.9, 1.52, 15.52], [-17.9, 5.28, 15.61], [-17.9, 2.26, 17.68], [-17.9, 4.54, 17.76], [-16.02, 5.29, 18.85], [-16.02, 1.65, 19.33], [-17.9, 4.39, 21.16], [-17.9, 0.75, 21.65], [-16.02, 1.51, 22.73], [-16.02, 3.78, 22.82], [-16.02, 0.76, 24.88], [-16.02, 4.53, 24.97], [-17.9, 3.77, 26.05], [-17.9, 1.37, 26.54], [-16.02, 4.67, 28.37], [-16.02, 2.27, 28.86], [-17.9, 1.51, 29.92], [-17.9, 5.27, 30.01], [-18.0, 2.25, 32.05], [-18.02, 4.49, 32.16], [-16.15, 5.28, 33.25], [-16.13, 1.73, 33.67], [-14.11, 2.01, 57.93], [-18.6, 0.27, 57.84], [-15.9, 3.75, 57.84], [-14.11, 5.03, 56.24], [-17.25, 2.01, 56.25], [-18.82, 3.52, 54.68], [-15.67, 0.51, 54.68], [-1.54, 2.01, 53.18], [-17.25, 5.03, 53.18], [-18.82, 0.5, 51.66], [-15.68, 3.52, 51.66], [-1.54, 5.03, 50.15], [-17.25, 2.01, 50.15], [-18.82, 3.52, 48.63], [-15.68, 0.5, 48.63], [-14.11, 2.01, 47.11], [-17.25, 5.03, 47.11], [-18.82, 0.5, 45.59], [-15.68, 3.52, 45.59], [-1.54, 5.03, 44.08], [-17.25, 2.01, 44.08], [-18.82, 3.52, 42.56], [-15.68, 0.5, 42.56], [-14.11, 2.01, 41.04], [-17.25, 5.03, 41.04], [-18.78, 0.51, 39.51], [-15.69, 3.53, 39.6], [-14.07, 5.03, 38.18], [-17.2, 2.04, 38.02], [-18.73, 3.39, 36.32], [-15.31, 0.73, 36.64], [-16.82, 4.99, 35.53], [-7.83, 2.01, 57.93], [-12.32, 0.27, 57.84], [-9.62, 3.75, 57.84], [-7.83, 5.03, 56.24], [-10.97, 2.01, 56.25], [-12.54, 3.52, 54.68], [-9.39, 0.51, 54.68], [-14.11, 2.01, 53.18], [-10.96, 5.03, 53.18], [-12.54, 0.5, 51.66], [-9.39, 3.52, 51.66], [-14.11, 5.03, 50.15], [-10.96, 2.01, 50.15], [-12.54, 3.52, 48.63], [-9.39, 0.5, 48.63], [-7.82, 2.01, 47.11], [-10.96, 5.03, 47.11], [-12.54, 0.5, 45.59], [-9.39, 3.52, 45.59], [-14.11, 5.03, 44.08], [-10.96, 2.01, 44.08], [-12.54, 3.52, 42.56], [-9.39, 0.5, 42.56], [-7.82, 2.01, 41.04], [-10.96, 5.03, 41.04], [-12.5, 0.52, 39.61], [-9.41, 3.54, 39.51], [-7.83, 5.0, 37.91], [-11.06, 2.07, 38.04], [-12.95, 3.24, 36.59], [-9.57, 0.54, 36.45], [-11.44, 5.01, 35.49], [-1.55, 2.01, 57.93], [-6.04, 0.27, 57.84], [-3.34, 3.75, 57.84], [-1.55, 5.03, 56.24], [-4.69, 2.01, 56.25], [-6.26, 3.52, 54.68], [-3.11, 0.51, 54.68], [-7.82, 2.01, 53.18], [-4.68, 5.03, 53.18], [-6.25, 0.5, 51.66], [-3.11, 3.52, 51.66], [-7.82, 5.03, 50.15], [-4.68, 2.01, 50.15], [-6.25, 3.52, 48.63], [-3.11, 0.5, 48.63], [-1.54, 2.01, 47.11], [-4.68, 5.03, 47.11], [-6.25, 0.5, 45.59], [-3.11, 3.52, 45.59], [-7.82, 5.03, 44.08], [-4.68, 2.01, 44.08], [-6.25, 3.52, 42.56], [-3.11, 0.5, 42.56], [-1.54, 2.01, 41.04], [-4.68, 5.03, 41.04], [-6.26, 0.49, 39.48], [-3.08, 3.55, 39.48], [-1.43, 5.01, 37.9], [-4.69, 2.04, 37.95], [-6.44, 3.3, 36.34], [-2.95, 0.64, 36.4], [-4.69, 5.0, 35.46]], "relaxed_positions_A": [[-14.13, 4.49, 6.87], [-14.13, 0.78, 7.25], [-12.24, 1.5, 8.32], [-12.24, 3.76, 8.45], [-12.25, 0.77, 10.48], [-12.25, 4.53, 10.58], [-14.13, 3.77, 11.64], [-14.13, 1.37, 12.12], [-12.25, 4.67, 13.96], [-12.25, 2.27, 14.44], [-14.13, 1.52, 15.52], [-14.13, 5.28, 15.61], [-14.13, 2.26, 17.68], [-14.13, 4.54, 17.76], [-12.25, 5.29, 18.85], [-12.25, 1.65, 19.33], [-14.13, 4.39, 21.16], [-14.13, 0.75, 21.65], [-12.25, 1.51, 22.73], [-12.25, 3.78, 22.82], [-12.25, 0.76, 24.88], [-12.25, 4.53, 24.97], [-14.13, 3.77, 26.05], [-14.13, 1.37, 26.54], [-12.25, 4.67, 28.37], [-12.25, 2.27, 28.86], [-14.13, 1.52, 29.95], [-14.13, 5.29, 30.08], [-14.16, 2.3, 32.09], [-14.19, 4.56, 32.29], [-12.22, 5.32, 33.28], [-12.21, 1.75, 33.6], [-10.36, 4.49, 6.87], [-10.36, 0.78, 7.25], [-8.47, 1.5, 8.32], [-8.48, 3.76, 8.45], [-8.48, 0.77, 10.48], [-8.48, 4.53, 10.58], [-10.36, 3.77, 11.64], [-10.36, 1.37, 12.12], [-8.48, 4.67, 13.96], [-8.48, 2.27, 14.44], [-10.36, 1.52, 15.52], [-10.36, 5.28, 15.61], [-10.36, 2.26, 17.68], [-10.36, 4.54, 17.76], [-8.48, 5.29, 18.85], [-8.48, 1.65, 19.33], [-10.36, 4.39, 21.16], [-10.36, 0.75, 21.65], [-8.48, 1.51, 22.73], [-8.48, 3.78, 22.82], [-8.48, 0.76, 24.88], [-8.48, 4.53, 24.97], [-10.36, 3.77, 26.05], [-10.36, 1.37, 26.54], [-8.48, 4.67, 28.37], [-8.48, 2.27, 28.86], [-10.36, 1.52, 29.96], [-10.37, 5.29, 30.04], [-10.35, 2.35, 32.06], [-10.28, 4.61, 32.25], [-8.42, 5.29, 33.37], [-8.47, 1.64, 33.87], [-6.59, 4.49, 6.87], [-6.59, 0.78, 7.25], [-4.7, 1.5, 8.32], [-4.71, 3.76, 8.45], [-4.72, 0.77, 10.48], [-4.71, 4.53, 10.58], [-6.6, 3.77, 11.64], [-6.6, 1.37, 12.12], [-4.71, 4.67, 13.96], [-4.71, 2.27, 14.44], [-6.6, 1.52, 15.52], [-6.6, 5.28, 15.61], [-6.6, 2.26, 17.68], [-6.6, 4.54, 17.76], [-4.71, 5.29, 18.85], [-4.71, 1.65, 19.33], [-6.6, 4.39, 21.16], [-6.6, 0.75, 21.65], [-4.71, 1.51, 22.73], [-4.71, 3.78, 22.82], [-4.71, 0.76, 24.88], [-4.71, 4.53, 24.97], [-6.6, 3.77, 26.05], [-6.6, 1.37, 26.54], [-4.71, 4.67, 28.37], [-4.71, 2.27, 28.86], [-6.59, 1.5, 29.89], [-6.6, 5.29, 30.0], [-6.57, 2.32, 31.98], [-6.66, 4.57, 32.16], [-4.77, 5.37, 33.16], [-4.72, 1.83, 33.51], [-2.82, 4.49, 6.87], [-2.82, 0.78, 7.25], [-0.93, 1.5, 8.32], [-0.94, 3.76, 8.45], [-0.95, 0.77, 10.48], [-0.94, 4.53, 10.58], [-2.83, 3.77, 11.64], [-2.83, 1.37, 12.12], [-0.94, 4.67, 13.96], [-0.94, 2.27, 14.44], [-2.83, 1.52, 15.52], [-2.83, 5.28, 15.61], [-2.83, 2.26, 17.68], [-2.83, 4.54, 17.76], [-0.94, 5.29, 18.85], [-0.94, 1.65, 19.33], [-2.83, 4.39, 21.16], [-2.83, 0.75, 21.65], [-0.94, 1.51, 22.73], [-0.94, 3.78, 22.82], [-0.94, 0.76, 24.88], [-0.94, 4.53, 24.97], [-2.83, 3.77, 26.05], [-2.83, 1.37, 26.54], [-0.94, 4.67, 28.37], [-0.94, 2.27, 28.86], [-2.83, 1.5, 29.9], [-2.83, 5.29, 30.03], [-2.84, 2.34, 31.98], [-2.81, 4.6, 32.24], [-0.94, 5.19, 33.38], [-1.12, 1.52, 33.82], [-17.9, 4.49, 6.87], [-17.9, 0.78, 7.25], [-16.01, 1.5, 8.32], [-16.01, 3.76, 8.45], [-16.02, 0.77, 10.48], [-16.02, 4.53, 10.58], [-17.9, 3.77, 11.64], [-17.9, 1.37, 12.12], [-16.02, 4.67, 13.96], [-16.02, 2.27, 14.44], [-17.9, 1.52, 15.52], [-17.9, 5.28, 15.61], [-17.9, 2.26, 17.68], [-17.9, 4.54, 17.76], [-16.02, 5.29, 18.85], [-16.02, 1.65, 19.33], [-17.9, 4.39, 21.16], [-17.9, 0.75, 21.65], [-16.02, 1.51, 22.73], [-16.02, 3.78, 22.82], [-16.02, 0.76, 24.88], [-16.02, 4.53, 24.97], [-17.9, 3.77, 26.05], [-17.9, 1.37, 26.54], [-16.02, 4.67, 28.37], [-16.02, 2.27, 28.86], [-17.9, 1.51, 29.95], [-17.91, 5.28, 30.01], [-17.98, 2.24, 32.08], [-18.0, 4.5, 32.14], [-16.16, 5.3, 33.26], [-16.11, 1.75, 33.69], [-14.09, 1.99, 57.95], [-18.58, 0.24, 57.86], [-15.88, 3.73, 57.86], [-14.09, 5.01, 56.26], [-17.23, 1.99, 56.27], [-18.8, 3.49, 54.71], [-15.65, 0.49, 54.71], [-1.52, 1.99, 53.2], [-17.22, 5.01, 53.2], [-18.8, 0.48, 51.68], [-15.65, 3.5, 51.68], [-1.52, 5.01, 50.17], [-17.22, 1.99, 50.17], [-18.8, 3.5, 48.65], [-15.65, 0.48, 48.65], [-14.08, 1.99, 47.13], [-17.22, 5.01, 47.13], [-18.8, 0.48, 45.62], [-15.65, 3.5, 45.62], [-1.52, 5.01, 44.1], [-17.22, 1.99, 44.1], [-18.8, 3.5, 42.58], [-15.65, 0.48, 42.58], [-14.08, 1.99, 41.07], [-17.22, 5.01, 41.07], [-18.77, 0.47, 39.53], [-15.66, 3.51, 39.63], [-14.06, 5.01, 38.2], [-17.14, 1.98, 38.07], [-18.73, 3.28, 36.39], [-15.34, 0.65, 36.62], [-16.88, 4.92, 35.53], [-7.81, 1.99, 57.95], [-12.3, 0.24, 57.86], [-9.59, 3.73, 57.86], [-7.81, 5.01, 56.26], [-10.95, 1.99, 56.27], [-12.52, 3.49, 54.71], [-9.37, 0.49, 54.71], [-14.08, 1.99, 53.2], [-10.94, 5.01, 53.2], [-12.51, 0.48, 51.68], [-9.37, 3.5, 51.68], [-14.08, 5.01, 50.17], [-10.94, 1.99, 50.17], [-12.51, 3.5, 48.65], [-9.37, 0.48, 48.65], [-7.8, 1.99, 47.13], [-10.94, 5.01, 47.13], [-12.51, 0.48, 45.62], [-9.37, 3.5, 45.62], [-14.08, 5.01, 44.1], [-10.94, 1.99, 44.1], [-12.51, 3.5, 42.58], [-9.37, 0.48, 42.58], [-7.8, 1.99, 41.07], [-10.94, 5.01, 41.07], [-12.49, 0.49, 39.63], [-9.39, 3.52, 39.53], [-7.82, 4.98, 37.93], [-11.06, 2.07, 38.08], [-12.93, 3.23, 36.6], [-9.56, 0.54, 36.48], [-11.43, 5.01, 35.53], [-1.52, 1.99, 57.95], [-6.01, 0.24, 57.86], [-3.31, 3.73, 57.86], [-1.52, 5.01, 56.26], [-4.67, 1.99, 56.27], [-6.24, 3.49, 54.71], [-3.09, 0.49, 54.71], [-7.8, 1.99, 53.2], [-4.66, 5.01, 53.2], [-6.23, 0.48, 51.68], [-3.09, 3.5, 51.68], [-7.8, 5.01, 50.17], [-4.66, 1.99, 50.17], [-6.23, 3.5, 48.65], [-3.09, 0.48, 48.65], [-1.52, 1.99, 47.13], [-4.66, 5.01, 47.13], [-6.23, 0.48, 45.62], [-3.09, 3.5, 45.62], [-7.8, 5.01, 44.1], [-4.66, 1.99, 44.1], [-6.23, 3.5, 42.58], [-3.09, 0.48, 42.58], [-1.52, 1.99, 41.07], [-4.66, 5.01, 41.07], [-6.24, 0.47, 39.49], [-3.06, 3.53, 39.5], [-1.41, 4.97, 37.92], [-4.66, 2.02, 37.99], [-6.43, 3.26, 36.36], [-2.93, 0.61, 36.41], [-4.71, 5.0, 35.46]], "largest_force_eV_per_A": 0.015}, "notes_on_the_results": {"warnings": ["GaSb's bare levels, and so the dipole, are those of its partly filled plane, and may be far from a real surface's. So may the line-up, where the crystals hardly bond.", "Alone, the slab of GaSb has rearranged, moving an atom of Ga by 1.3 Å. Its bare levels are that slab's, and the work is measured against it."]}, "run_times": ["structure search with the learned potential PET-MAD and D3 (256 atoms): 343 s on 16 vCPUs (Intel Xeon).", "r²SCAN+rVV10 potentials and edges of a bulk crystal in our DFT code, 2 runs (2 to 16 atoms): 4 to 7 s each on 16 vCPUs (AMD EPYC).", "HSE06 band edges of a bulk crystal in our DFT code, 2 runs (2 to 16 atoms): 8 to 11 s each on 16 vCPUs (AMD EPYC).", "r²SCAN+rVV10 relaxation of a slab in our DFT code, 3 runs (256 atoms): 1,156 to 1,563 s each on 60 vCPUs (AMD EPYC, Intel Xeon).", "r²SCAN+rVV10 single point of a slab in our DFT code, 3 runs (256 atoms): 380 to 542 s each on 60 vCPUs (AMD EPYC, Intel Xeon).", "r²SCAN+rVV10 relaxation of a slab in our DFT code, 4 runs (96 to 160 atoms): 280 to 943 s each on 16 vCPUs (AMD EPYC, Intel Xeon).", "r²SCAN+rVV10 single point of a slab in our DFT code, 4 runs (96 to 160 atoms): 207 to 314 s each on 16 vCPUs (AMD EPYC, Intel Xeon)."]}